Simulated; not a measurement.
{"formula": "CsGeH", "space_group": "P2_1/m", "property": "orbital make-up of the electronic states", "method": {"name": "r²SCAN+rVV10, with Löwdin's projections of the states", "program": "our DFT code", "known_error": "In our tests on 61 crystals, our DFT code and VASP agreed within 0.05 eV on a centre and 1 point on a share nine times in ten, but another choice of orbitals often changes a share by 10 to 60% of itself, and typically moves a centre by 0.1 eV, or by 0.3 for an early metal's d and 0.7 for a metal's p."}, "notes": ["Our DFT code projects the states on free atoms' orbitals, made orthogonal by Löwdin's method, and our own script averages over energy, so counts and shares are approximate.", "A shell's centre is the mean energy of the middle 80% of its filled states, over all its element's atoms, and its marks are the means around their 10% and 90% points. Its count includes its share of the bonds, so a formally empty shell has one too.", "Energies are from the valence-band top, and states are counted down to −12 eV, or −17 for Cs 5p, Ge 4s and Ge 4p. A shell may have gaps between its marks, so its centre is a mean and needn't be a level. Weight in a distant band can pull a mark far out, and the centre too.", "The shares of the highest filled and the lowest empty state are means over any states that are degenerate with them. Those within 0.3 eV can differ, since a flatter band nearby can outweigh that state.", "The rest of the states lies in shells that aren't named, such as most elements' outer s, or in no orbital, as between the atoms. Most metals' empty p shells aren't projected on, so their neighbours' counts and shares take in part of that weight.", "The empty d shell of Cs isn't projected on, so the other atoms' shares take in part of that weight.", "These states are calculated without spin–orbit coupling, which would split Cs 5p."], "caution": "The crystal's structure or ground state is in some doubt; see the notes after the results.", "values": {"filled_shells": {"Cs 5p": {"electrons_per_atom": 5.9, "centre_eV": -10.0, "lower_mark_eV": -10.6, "upper_mark_eV": -9.3}, "Ge 4s": {"electrons_per_atom": 1.5, "centre_eV": -7.81, "lower_mark_eV": -10.9, "upper_mark_eV": -2.8}, "Ge 4p": {"electrons_per_atom": 3.0, "centre_eV": -2.39, "lower_mark_eV": -6.8, "upper_mark_eV": -0.5}, "H 1s": {"electrons_per_atom": 1.2, "centre_eV": -5.46, "lower_mark_eV": -10.5, "upper_mark_eV": -3.1}}, "shares_within_0.3_eV_of_the_valence_band_top_percent": {"Ge 4p": 75, "Ge 4s": 5, "H 1s": 1, "the rest": 20}, "shares_within_0.3_eV_of_the_conduction_band_bottom_percent": {"Ge 4p": 48, "Ge 4s": 13, "H 1s": 4, "the rest": 34}, "shares_of_the_highest_filled_state_percent": {"Ge 4p": 77, "Ge 4s": 4, "the rest": 18}, "shares_of_the_lowest_empty_state_percent": {"Ge 4p": 43, "Ge 4s": 20, "H 1s": 2, "the rest": 35}}, "structure": {"cell": {"a": 5.475, "b": 4.185, "c": 7.521, "beta": 109.32}, "sites": [["Cs", "2e", 0.1659, 0.25, 0.307], ["Ge", "2e", 0.4253, 0.25, 0.89], ["H", "2e", 0.1456, 0.25, 0.9149]], "relaxed_in": "r²SCAN+rVV10", "starting_structure": "a guess, made by putting other elements into a known structure and scaling its cell"}, "ground_state": {"method": "r²SCAN+rVV10", "program": "our DFT code", "energy_above_hull_meV_per_atom": 17, "magnetic_order": "none"}, "notes_on_the_results": {"notes": ["The highest energy at which Cs 5p holds most of the states is −9.12 eV, with no empty range between that and the next filled states.", "The remaining notes are on the crystal's structure and ground state.", "At its size, the gap in r²SCAN+rVV10 is typically 20 to 40% too narrow, by our tests, and can be under half the real one."]}, "run_times": {"this_property": ["Our DFT code, r²SCAN+rVV10 single point with density of states (6 atoms, 168 k-points, 1,144-point k-mesh for the density of states): 21 s on 16 vCPUs (Intel Xeon)."]}}